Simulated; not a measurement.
{"material": "F-43m ZnS(110) on Cmcm Gd₃NbO₇(100)", "family": "junctions of semiconductors and insulators", "design": {"substrate": "Gd3NbO7", "film": "ZnS", "fit": 1}, "method": "One abrupt interface between two stoichiometric slabs in vacuum, at 0 K, with the film strained to the substrate. Indices are on the axes of each space group's standard setting. Each crystal was relaxed beforehand in r²SCAN+rVV10 in VASP. The learned potential PET-MAD ranked its faces and endings, and with D3 chose the arrangement, and but for magnetic metals and some other magnets set the film's thinning and inner displacements and each slab's far face, which DFT holds as they are. r²SCAN+rVV10 in our DFT code (PAW, 480 eV, dipole correction) relaxed up to 6 Å on each side of the interface, and the same atoms of each slab alone, for up to three pairs of endings. The values are those of the pair with the highest work of separation less the cost of its two cuts, which is the potential's less what the bare slabs gain in DFT. Band edges are those of the unstrained bulk crystals in HSE06, plus any spin–orbit shift from r²SCAN in VASP, lined up by the atoms' potentials in each slab's middle, and followed to the interface along any field there.", "check_against_measurements": {"summary": "The valence offsets were compared with published measurements on 103 pairs, whatever face was measured, and the conduction offsets on 40, many of them derived from measured gaps. They were 0.91 and 0.93 eV off (root mean square). Half of the valence offsets were within 0.38 eV, but 19 missed by over 1 eV, and the worst by 3.9 eV. Sorted afterwards, those with a face that is said to be made neutral by a partly filled plane, or with a warning of a field, did no better than predicting no change, and those with a gap of over 6 eV were about 1.2 eV off. The work and the dipole are unchecked. About a fifth of the library was added after this comparison: most of its magnets, ordered alloys and semimetals, every crystal of over 24 atoms, and those with Pr, Nd or a noble gas.", "properties": {"valence offset": {"bar": "missed, with a mean error in a change of 0.92 eV, against a bar of 0.35 and 1.76 for predicting no change", "least_change_taken_as_resolved": "0.95 eV"}, "conduction offset": {"bar": "missed, with a mean error in a change of 0.70 eV, against a bar of 0.35 and 1.42 for predicting no change", "least_change_taken_as_resolved": "0.95 eV"}}}, "known_limit": "Where our DFT code holds a lanthanide's 4f shell in the core, it uses pslibrary's PAW files with an added f projector. That projector was set by agreement with VASP, so a repeat in VASP isn't wholly independent. Our DFT code often warns that a k-mesh, which is shifted off Γ, lacks the crystal's symmetry. For 107 bulk crystals with that warning, the HSE06 gaps were within 0.1 eV of VASP's. Its effect on the slabs is untested.", "warnings": ["The 4f electrons of Gd are held in the core, as for a trivalent atom, by pslibrary's PAW files with an added f projector that was set by agreement with VASP.", "Nothing tests how far the two crystals would react in time, or whether this interface could be grown. Other faces, endings or oxygen contents can give very different values."], "caution": "Some of these results are doubtful; see the notes after them.", "substrate": {"formula": "Gd3NbO7", "space_group": "Cmcm", "lattice_lengths_A": [7.429, 10.543, 7.512], "face": "(100)", "cells_in_the_ending": 1, "outer_planes_before_relaxing": "O, Gd₂O₃ at 0.7 Å, Gd₂Nb₂O₆ at 2.3 Å (the cut goes through a plane of Gd₂O₄, and leaves it partly filled, with O)", "on_the_relaxed_bare_face": "each element's outermost atom lies at a depth of 0.0 Å for O, 0.3 Å for Gd and 2.1 Å for Nb", "hse06_gap_eV": 4.26, "r2scan_rvv10_gap_without_spin_orbit_coupling_eV": 3.24, "spin_orbit_coupling_included": true, "bare_ionisation_energy_eV": 5.48, "bare_electron_affinity_eV": 1.22}, "film": {"formula": "ZnS", "space_group": "F-43m", "lattice_lengths_A": [5.37, 5.37, 5.37], "face": "(110)", "cells_in_the_ending": 1, "outer_planes_before_relaxing": "ZnS, ZnS at 1.9 Å", "on_the_relaxed_bare_face": "each element's outermost atom lies at a depth of 0.0 Å for S and 0.6 Å for Zn", "note": "The lattice lengths are the unstrained crystal's, and the bare levels the strained film's.", "hse06_gap_eV": 3.4, "r2scan_rvv10_gap_without_spin_orbit_coupling_eV": 2.7, "spin_orbit_coupling_included": true, "bare_ionisation_energy_eV": 6.78, "bare_electron_affinity_eV": 3.37}, "fit": "4 cells of ZnS(110) on 1 of Gd₃NbO₇(100), with [1-10] along [001], in 79.2 Å² and 190 atoms; the film is strained by −1.1% and −1.8% in the plane and +1.3% along its normal", "values": {"valence_offset_eV": 1.15, "conduction_offset_eV": 0.29, "work_of_separation_J_per_m2": 1.19, "shortest_distance_across_A": 1.89, "interface_dipole_eV": 2.45, "alignment": "staggered (type II), with the lower conduction edge in Gd₃NbO₇ and the higher valence edge in ZnS"}, "standard_errors": {}, "definitions": {"valence_offset_eV": "The film's valence edge less the substrate's.", "conduction_offset_eV": "The film's conduction edge less the substrate's.", "work_of_separation_J_per_m2": "The energy to part the interface into two relaxed slabs, with the film still strained.", "shortest_distance_across_A": "The shortest distance between an atom of the substrate and one of the film.", "interface_dipole_eV": "How far joining raises the film's levels against the substrate's, from where a common vacuum level puts them."}, "search": ["the learned potential PET-MAD, with D3's dispersion, relaxed 40 placings of 3 pairs of endings, and has a work of separation of 1.26 J/m² for this one", "Gd₃NbO₇ ends, before relaxing and in one cell of its face, in O, Gd₂O₃ at 0.7 Å, Gd₂Nb₂O₆ at 2.3 Å (the cut goes through a plane of Gd₂O₄, and leaves it partly filled, with O)", "ZnS ends, before relaxing and in one cell of its face, in ZnS, ZnS at 1.9 Å", "the potential has no spin, and was given Y in place of Gd"], "other_endings": ["in the same DFT with Gd₃NbO₇ ending in Gd₂, O₄ at 0.5 Å, Gd₂Nb₂O₆ at 2.0 Å (the cut goes through a plane of Gd₄O₄, and leaves it partly filled, with Gd₂), which ranks 0.31 J/m² behind: valence offset +0.09 eV, conduction offset −0.76 eV, dipole +2.39 eV and work of separation 0.96 J/m², with a bare ionisation energy of 4.48 eV for Gd₃NbO₇ and Zn–O nearest across (its joined cell's furthest atom, of Zn, moved 0.67 Å)", "in the same DFT with Gd₃NbO₇ ending in Gd₂O₄, Gd₂Nb₂O₆ at 1.7 Å (the cut goes through a plane of Gd₄O₄, and leaves it partly filled, with Gd₂O₄), which ranks 0.34 J/m² behind: valence offset +0.25 eV, conduction offset −0.61 eV, dipole +2.40 eV and work of separation 0.83 J/m², with a bare ionisation energy of 4.62 eV for Gd₃NbO₇ and Zn–O nearest across (its joined cell's furthest atom, of Zn, moved 0.59 Å)"], "bonding": "shortest distance across 1.89 Å (Zn–O, the film's atom first); contacts within 1.17 times their covalent radii and 0.7 Å of both atoms' shortest: Zn–O 3.8 per nm² at 1.89–2.02 Å, S–Gd 3.8 per nm² at 2.71–3.01 Å", "structure": {"cell_A": [[7.512, 0.0, 0.0], [0.0, 10.543, 0.0], [0.0, 0.0, 51.2]], "symbols": "O Gd Gd O O O Gd Gd Nb Nb O O O O O O O O O O Gd Gd Gd Gd O O O O Gd Gd Nb Nb O O O O O O O O O O Gd Gd Gd Gd O O O O Gd Gd Nb Nb O O O O O O O O O O Gd Gd Gd Gd O O O O Gd Gd Nb Nb O O O O O O O O O O Gd Gd Gd Gd O O O O Gd Gd Nb Nb O O O O O O O O O Gd Gd O Zn S Zn S Zn S Zn S Zn S Zn S Zn S Zn S Zn S Zn S Zn S Zn S Zn S Zn S Zn S Zn S Zn S Zn S Zn S Zn S Zn S Zn S Zn S Zn S Zn S Zn S Zn S Zn S Zn S Zn S Zn S Zn S Zn S Zn S Zn S Zn S Zn S Zn S Zn S Zn S", "substrate_atoms": 110, "positions_from_the_learned_potential_A": [[7.46, 9.86, 6.71], [6.6, 8.08, 6.95], [1.89, 3.35, 7.05], [0.63, 6.84, 7.79], [7.46, 4.15, 7.2], [3.68, 4.6, 7.03], [3.88, 10.47, 9.05], [0.15, 0.17, 8.67], [3.89, 5.19, 8.8], [0.01, 5.31, 8.71], [1.92, 1.73, 8.36], [5.42, 8.88, 8.48], [1.93, 4.58, 8.88], [5.64, 6.01, 8.54], [1.94, 9.5, 9.06], [5.67, 1.21, 8.9], [7.32, 3.94, 10.16], [4.11, 3.9, 10.1], [0.08, 6.52, 10.38], [3.49, 6.62, 10.02], [1.87, 2.82, 10.42], [5.64, 7.71, 10.38], [5.76, 2.41, 10.66], [1.73, 8.04, 10.59], [0.34, 1.33, 10.95], [3.48, 1.3, 10.91], [7.19, 9.27, 10.91], [4.11, 9.24, 10.97], [3.76, 5.27, 12.38], [0.0, 5.27, 12.38], [3.76, 0.0, 12.38], [0.0, 0.0, 12.38], [1.88, 6.7, 12.38], [5.63, 3.84, 12.38], [1.88, 9.85, 12.38], [5.63, 0.7, 12.38], [1.88, 3.91, 12.38], [5.63, 6.64, 12.38], [7.27, 9.24, 13.84], [3.99, 9.24, 13.84], [0.24, 1.3, 13.84], [3.52, 1.3, 13.84], [1.88, 8.1, 14.11], [5.63, 2.44, 14.11], [5.63, 7.72, 14.37], [1.88, 2.83, 14.37], [0.24, 6.58, 14.64], [3.52, 6.58, 14.64], [7.27, 3.97, 14.64], [3.99, 3.97, 14.64], [3.76, 0.0, 16.1], [0.0, 0.0, 16.1], [3.76, 5.27, 16.1], [0.0, 5.27, 16.1], [1.88, 1.43, 16.1], [5.63, 9.11, 16.1], [1.88, 4.57, 16.1], [5.63, 5.97, 16.1], [1.88, 9.18, 16.1], [5.63, 1.37, 16.1], [7.27, 3.97, 17.56], [3.99, 3.97, 17.56], [0.24, 6.58, 17.56], [3.52, 6.58, 17.56], [1.88, 2.83, 17.82], [5.63, 7.72, 17.82], [5.63, 2.44, 18.09], [1.88, 8.1, 18.09], [0.24, 1.3, 18.35], [3.52, 1.3, 18.35], [7.27, 9.24, 18.35], [3.99, 9.24, 18.35], [3.7, 5.27, 19.7], [7.49, 5.23, 19.53], [3.69, 0.01, 19.81], [7.42, 0.03, 19.78], [1.85, 6.69, 19.79], [5.74, 3.78, 19.83], [1.89, 9.8, 19.8], [5.62, 0.73, 19.81], [1.75, 3.9, 19.73], [5.65, 6.61, 19.79], [7.26, 9.24, 21.27], [4.13, 9.22, 21.21], [0.43, 1.27, 21.18], [3.46, 1.31, 21.28], [1.97, 8.15, 21.51], [5.41, 2.63, 21.75], [5.68, 7.71, 21.77], [1.86, 2.85, 21.79], [0.4, 6.68, 22.27], [3.57, 6.69, 22.12], [7.27, 3.88, 22.31], [3.7, 4.18, 21.62], [3.96, 10.34, 23.39], [0.21, 0.12, 23.14], [3.83, 5.24, 23.37], [0.15, 5.31, 23.45], [1.75, 1.69, 23.66], [5.59, 8.76, 23.78], [1.94, 4.6, 23.7], [5.7, 5.95, 23.3], [1.97, 9.35, 23.25], [5.76, 1.01, 23.1], [4.51, 3.53, 23.84], [7.33, 5.82, 25.29], [3.8, 6.03, 25.22], [3.05, 2.51, 25.14], [5.63, 7.26, 25.24], [3.7, 0.57, 25.44], [5.17, 2.02, 43.92], [7.05, 0.95, 44.49], [3.3, 5.04, 42.51], [5.17, 3.7, 42.4], [5.17, 2.39, 40.48], [3.3, 1.04, 40.53], [7.05, 10.3, 38.58], [5.17, 3.69, 38.58], [5.18, 2.4, 36.66], [7.05, 1.06, 36.66], [3.3, 5.03, 34.74], [5.17, 3.69, 34.73], [5.18, 2.4, 32.81], [3.3, 1.06, 32.81], [3.29, 5.05, 30.87], [5.16, 3.7, 30.9], [5.11, 2.44, 28.94], [3.29, 1.0, 28.95], [3.41, 5.16, 27.0], [5.16, 3.61, 26.99], [5.17, 7.29, 43.92], [7.05, 6.22, 44.49], [3.3, 10.32, 42.51], [5.17, 8.97, 42.4], [5.17, 7.66, 40.48], [3.3, 6.31, 40.53], [7.05, 5.03, 38.58], [5.17, 8.96, 38.58], [5.18, 7.67, 36.66], [7.05, 6.33, 36.66], [3.3, 10.3, 34.74], [5.17, 8.96, 34.73], [5.18, 7.67, 32.81], [3.3, 6.33, 32.81], [3.28, 10.29, 30.88], [5.19, 8.98, 30.94], [5.2, 7.59, 29.11], [3.27, 6.36, 28.96], [3.2, 10.2, 27.01], [5.16, 8.95, 27.27], [1.41, 2.02, 43.92], [3.29, 0.95, 44.49], [7.05, 5.04, 42.51], [1.42, 3.7, 42.4], [1.42, 2.39, 40.48], [7.05, 1.04, 40.53], [3.3, 10.3, 38.58], [1.42, 3.69, 38.58], [1.42, 2.4, 36.66], [3.3, 1.06, 36.66], [7.05, 5.03, 34.74], [1.42, 3.69, 34.73], [1.42, 2.4, 32.81], [7.05, 1.06, 32.81], [7.05, 5.04, 30.86], [1.42, 3.71, 30.92], [1.5, 2.43, 29.01], [7.07, 1.16, 29.05], [7.11, 4.8, 27.0], [1.56, 3.69, 27.08], [1.41, 7.29, 43.92], [3.29, 6.22, 44.49], [7.05, 10.32, 42.51], [1.42, 8.97, 42.4], [1.42, 7.66, 40.48], [7.05, 6.31, 40.53], [3.3, 5.03, 38.58], [1.42, 8.96, 38.58], [1.42, 7.67, 36.66], [3.3, 6.33, 36.66], [7.05, 10.3, 34.74], [1.42, 8.96, 34.73], [1.42, 7.67, 32.81], [7.05, 6.33, 32.81], [7.08, 10.31, 30.91], [1.41, 8.93, 30.84], [1.39, 7.7, 28.82], [7.07, 6.26, 28.88], [7.11, 10.03, 27.59], [1.32, 8.88, 26.82]], "relaxed_positions_A": [[7.46, 9.86, 6.71], [6.6, 8.08, 6.95], [1.89, 3.35, 7.05], [0.63, 6.84, 7.79], [7.46, 4.15, 7.2], [3.68, 4.6, 7.03], [3.88, 10.47, 9.05], [0.15, 0.17, 8.67], [3.89, 5.19, 8.8], [0.01, 5.31, 8.71], [1.92, 1.73, 8.36], [5.42, 8.88, 8.48], [1.93, 4.58, 8.88], [5.64, 6.01, 8.54], [1.94, 9.5, 9.06], [5.67, 1.21, 8.9], [7.32, 3.94, 10.16], [4.11, 3.9, 10.1], [0.08, 6.52, 10.38], [3.49, 6.62, 10.02], [1.87, 2.82, 10.42], [5.64, 7.71, 10.38], [5.76, 2.41, 10.66], [1.73, 8.04, 10.59], [0.34, 1.33, 10.95], [3.48, 1.3, 10.91], [7.19, 9.27, 10.91], [4.11, 9.24, 10.97], [3.76, 5.27, 12.38], [0.0, 5.27, 12.38], [3.76, 0.0, 12.38], [0.0, 0.0, 12.38], [1.88, 6.7, 12.38], [5.63, 3.84, 12.38], [1.88, 9.85, 12.38], [5.63, 0.7, 12.38], [1.88, 3.91, 12.38], [5.63, 6.64, 12.38], [7.27, 9.24, 13.84], [3.99, 9.24, 13.84], [0.24, 1.3, 13.84], [3.52, 1.3, 13.84], [1.88, 8.1, 14.11], [5.63, 2.44, 14.11], [5.63, 7.72, 14.37], [1.88, 2.83, 14.37], [0.24, 6.58, 14.64], [3.52, 6.58, 14.64], [7.27, 3.97, 14.64], [3.99, 3.97, 14.64], [3.76, 0.0, 16.1], [0.0, 0.0, 16.1], [3.76, 5.27, 16.1], [0.0, 5.27, 16.1], [1.88, 1.43, 16.1], [5.63, 9.11, 16.1], [1.88, 4.57, 16.1], [5.63, 5.97, 16.1], [1.88, 9.18, 16.1], [5.63, 1.37, 16.1], [7.27, 3.97, 17.56], [3.99, 3.97, 17.56], [0.24, 6.58, 17.56], [3.52, 6.58, 17.56], [1.88, 2.83, 17.82], [5.63, 7.72, 17.82], [5.63, 2.44, 18.09], [1.88, 8.1, 18.09], [0.24, 1.3, 18.35], [3.52, 1.3, 18.35], [7.27, 9.24, 18.35], [3.99, 9.24, 18.35], [3.73, 5.25, 19.76], [7.5, 5.25, 19.56], [3.75, 0.02, 19.83], [7.48, 0.02, 19.81], [1.85, 6.66, 19.8], [5.73, 3.8, 19.86], [1.89, 9.83, 19.81], [5.63, 0.71, 19.83], [1.76, 3.86, 19.79], [5.65, 6.62, 19.82], [7.27, 9.23, 21.29], [4.11, 9.21, 21.24], [0.35, 1.27, 21.25], [3.42, 1.28, 21.29], [1.97, 8.12, 21.53], [5.43, 2.57, 21.77], [5.68, 7.69, 21.83], [1.84, 2.84, 21.88], [0.39, 6.6, 22.26], [3.57, 6.62, 22.12], [7.25, 3.82, 22.46], [3.73, 4.13, 21.69], [3.87, 10.34, 23.49], [0.15, 0.04, 23.24], [3.83, 5.21, 23.43], [0.13, 5.3, 23.53], [1.85, 1.55, 23.72], [5.61, 8.76, 23.86], [1.94, 4.57, 23.74], [5.69, 5.93, 23.4], [1.92, 9.23, 23.36], [5.7, 0.98, 23.2], [4.51, 3.5, 23.91], [7.36, 5.82, 25.37], [3.76, 6.01, 25.27], [3.08, 2.5, 25.27], [5.62, 7.26, 25.36], [3.73, 0.54, 25.59], [5.18, 2.06, 44.05], [7.06, 0.99, 44.63], [3.3, 5.08, 42.65], [5.18, 3.73, 42.53], [5.18, 2.42, 40.61], [3.3, 1.07, 40.66], [7.06, 10.34, 38.72], [5.18, 3.73, 38.72], [5.18, 2.43, 36.79], [7.06, 1.09, 36.79], [3.3, 5.07, 34.87], [5.18, 3.73, 34.87], [5.18, 2.43, 32.95], [3.3, 1.09, 32.95], [3.3, 5.08, 31.01], [5.17, 3.74, 31.02], [5.13, 2.49, 29.05], [3.31, 1.05, 29.09], [3.41, 5.19, 27.09], [5.18, 3.66, 27.09], [5.18, 7.33, 44.05], [7.06, 6.26, 44.63], [3.3, 10.35, 42.65], [5.18, 9.0, 42.53], [5.18, 7.69, 40.61], [3.3, 6.34, 40.66], [7.06, 5.07, 38.72], [5.18, 9.0, 38.72], [5.18, 7.7, 36.79], [7.06, 6.36, 36.79], [3.3, 10.34, 34.87], [5.18, 9.0, 34.87], [5.18, 7.7, 32.95], [3.3, 6.36, 32.95], [3.29, 10.33, 31.02], [5.2, 9.01, 31.07], [5.21, 7.62, 29.24], [3.29, 6.38, 29.06], [3.23, 10.22, 27.19], [5.18, 8.98, 27.41], [1.42, 2.06, 44.05], [3.3, 0.99, 44.63], [7.06, 5.08, 42.65], [1.42, 3.73, 42.53], [1.43, 2.42, 40.61], [7.06, 1.07, 40.66], [3.3, 10.34, 38.72], [1.43, 3.73, 38.72], [1.43, 2.43, 36.79], [3.3, 1.09, 36.79], [7.06, 5.07, 34.87], [1.43, 3.73, 34.87], [1.43, 2.43, 32.95], [7.06, 1.09, 32.95], [7.06, 5.07, 31.0], [1.43, 3.75, 31.05], [1.51, 2.47, 29.14], [7.08, 1.2, 29.17], [7.13, 4.86, 27.12], [1.56, 3.71, 27.2], [1.42, 7.33, 44.05], [3.3, 6.26, 44.63], [7.06, 10.35, 42.65], [1.42, 9.0, 42.53], [1.43, 7.69, 40.61], [7.06, 6.34, 40.66], [3.3, 5.07, 38.72], [1.43, 9.0, 38.72], [1.43, 7.7, 36.79], [3.3, 6.36, 36.79], [7.06, 10.34, 34.87], [1.43, 9.0, 34.87], [1.43, 7.7, 32.95], [7.06, 6.36, 32.95], [7.09, 10.35, 31.05], [1.42, 8.97, 30.98], [1.41, 7.73, 28.97], [7.09, 6.29, 29.01], [7.14, 10.05, 27.72], [1.36, 8.9, 26.96]], "largest_force_eV_per_A": 0.034}, "notes_on_the_results": {"warnings": ["Gd₃NbO₇'s bare levels, and so the dipole, are those of its partly filled plane, and may be far from a real surface's. So may the line-up, where the crystals hardly bond.", "The joined cell has rearranged, moving an atom of O in Gd₃NbO₇ by 1.3 Å, and another search could end elsewhere."]}, "run_times": ["structure search with the learned potential PET-MAD and D3 (190 atoms): 903 s on 16 vCPUs (AMD EPYC).", "r²SCAN+rVV10 potentials and edges of a bulk crystal in our DFT code (22 atoms): 8 s on 16 vCPUs (AMD EPYC).", "HSE06 band edges of a bulk crystal in our DFT code (22 atoms): 48 s on 60 vCPUs (AMD EPYC).", "r²SCAN+rVV10 potentials and edges of a bulk crystal in our DFT code (2 atoms): 4 s on 16 vCPUs (AMD EPYC).", "HSE06 band edges of a bulk crystal in our DFT code (2 atoms): 9 s on 16 vCPUs (Intel Xeon).", "r²SCAN+rVV10 relaxation of a slab in our DFT code, 6 runs (110 to 190 atoms): 412 to 3,426 s each on 16 vCPUs (AMD EPYC, Intel Xeon).", "r²SCAN+rVV10 single point of a slab in our DFT code, 6 runs (110 to 190 atoms): 130 to 1,557 s each on 16 vCPUs (AMD EPYC).", "r²SCAN+rVV10 relaxation of a slab in our DFT code (80 atoms): 25 s on 16 vCPUs (AMD EPYC).", "r²SCAN+rVV10 single point of a slab in our DFT code (80 atoms): 31 s on 16 vCPUs (AMD EPYC)."]}